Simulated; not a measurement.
{"formula": "RaPbF6", "space_group": "R-3", "property": "orbital make-up of the electronic states", "method": {"name": "r²SCAN, with Löwdin's projections of the states", "program": "our DFT code", "known_error": "In our tests on 61 crystals, our DFT code and VASP agreed within 0.05 eV on a centre and 1 point on a share nine times in ten, but another choice of orbitals often changes a share by 10 to 60% of itself, and typically moves a centre by 0.1 eV, or by 0.3 for an early metal's d and 0.7 for a metal's p."}, "notes": ["Our DFT code projects the states on free atoms' orbitals, made orthogonal by Löwdin's method, and our own script averages over energy, so counts and shares are approximate.", "A shell's centre is the mean energy of the middle 80% of its filled states, over all its element's atoms, and its marks are the means around their 10% and 90% points. Its count includes its share of the bonds, so a formally empty shell has one too.", "What a shell has below the lowest energy that is counted, as in the 2s bands of N, O and F, is left out, so its count can be short.", "Energies are from the valence-band top, and states are counted down to −12 eV, or −17 for Pb 6s. A shell may have gaps between its marks, so its centre is a mean and needn't be a level. Weight in a distant band can pull a mark far out, and the centre too.", "The shares of the highest filled and the lowest empty state are means over any states that are degenerate with them. Those within 0.3 eV can differ, since a flatter band nearby can outweigh that state.", "The rest of the states lies in shells that aren't named, such as most elements' outer s, or in no orbital, as between the atoms. Most metals' empty p shells aren't projected on, so their neighbours' counts and shares take in part of that weight.", "The empty d shell of Ra is projected on for the shares, and not for the counts.", "The d shell of Ra is wide enough to take in part of the neighbours' states, so its weight in the filled states can be too high.", "These states are calculated without spin–orbit coupling, which would split Pb 6p.", "The remaining notes are on the crystal's structure and ground state.", "Nearly all the compounds of Ra from which the hull is built are copies of like elements' compounds, so a missing competing phase is likelier than usual.", "The gap of a halide in r²SCAN is typically 25 to 35% too narrow, by our tests."], "structure": {"cell": {"a": 7.591, "c": 7.655}, "sites": [["Ra", "3a", 0, 0, 0], ["Pb", "3b", 0, 0, 0.5], ["F", "18f", 0.0592, 0.2355, 0.6717]], "relaxed_in": "r²SCAN", "starting_structure": "a guess, made by putting other elements into another crystal's structure, with its cell estimated from like compounds, by learned potentials and a fit to DFT's volumes"}, "values": {"filled_shells": {"Pb 6s": {"electrons_per_atom": 0.8, "centre_eV": -5.49, "lower_mark_eV": -6.1, "upper_mark_eV": -5.3}, "Pb 6p": {"electrons_per_atom": 0.7, "centre_eV": -2.4, "lower_mark_eV": -3.0, "upper_mark_eV": -1.6}, "F 2p": {"electrons_per_atom": 5.6, "centre_eV": -0.96, "lower_mark_eV": -2.9, "upper_mark_eV": -0.1}}, "shares_within_0.3_eV_of_the_valence_band_top_percent": {"F 2p": 98, "the rest": 2}, "shares_within_0.3_eV_of_the_conduction_band_bottom_percent": {"Pb 6s": 39, "F 2p": 38, "the rest": 22}, "shares_of_the_highest_filled_state_percent": {"F 2p": 97, "the rest": 3}, "shares_of_the_lowest_empty_state_percent": {"Pb 6s": 37, "F 2p": 35, "the rest": 28}}, "ground_state": {"method": "r²SCAN", "program": "our DFT code", "energy_above_hull_meV_per_atom": 0, "magnetic_order": "none"}, "run_times": {"this_property": ["Our DFT code, r²SCAN single point with density of states, 2 runs (8 atoms, 5×5×5 k-mesh, 11×11×11 k-mesh for the density of states): 9 s each on 16 vCPUs.", "Of these, the runs added for the analysis of the shells (methods run: r²SCAN) used 2.4 vCPU-minutes.", "Of these, the runs added for the analysis of the band edges (methods run: r²SCAN) used 2.4 vCPU-minutes.", "A calculation may also rest on runs that weren't added for it."]}}